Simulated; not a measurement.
{"series": "Adsorption of the disubstituted silanes, SiH2X2, on TiN(111), with a full layer of O in the places of the next N, and H on one O in three", "what_changes": "the group X", "about": "These values are gathered from the members' own records, and the series may have further members that aren't given here. A pair of members is compared in the methods that have both. The methods disagree on it if two put it in opposite orders, each by more than any stated margin, and it's otherwise too close to tell if one is within that margin. Signs are counted likewise. A percentage is null where the mean size is within the margin. Agreement between methods doesn't show that they're right.", "quantities": [{"quantity": "adsorption energy, in eV", "methods_and_checks": ["Plane-wave PAW DFT, with one adsorbate in a periodic slab's cell. A learned potential proposed the poses, r²SCAN+rVV10 relaxed the best, and the other functionals took its lowest structure, which they relaxed again on metals and left as it was elsewhere, so another form may be lower in them. Each value is for the lowest structure found in which the adsorbate stays whole, counted from the clean slab and the free adsorbate, and is negative for binding. A member that reacted in every start, or in effect in its lowest structure, is missing. Reactions weren't searched for and no barrier was calculated, so a member with no remark on a lower product may be only metastable too. Members can also differ in their cell, as each one's coverage shows, and unlike surfaces in their slab's thickness and in how fully they're ended."], "members": [{"member": "SiH2Cl2", "note": "1.1 per nm²; no bond to the surface; its class is unchecked against measurements", "r²SCAN+rVV10": -0.47, "rev-vdW-DF2": -0.43, "vdW-DF2": -0.45}, {"member": "SiH2I2", "note": "1.1 per nm²; hydrogen-bonded; its class is unchecked against measurements", "r²SCAN+rVV10": -0.6, "rev-vdW-DF2": -0.55, "vdW-DF2": -0.56}, {"member": "SiH2(NEt2)2", "note": "0.6 per nm²; hydrogen-bonded; the search also met a lower product of a reaction, at -2.16 eV in r²SCAN+rVV10; its class is unchecked against measurements", "r²SCAN+rVV10": -1.13, "rev-vdW-DF2": -0.99, "vdW-DF2": -0.9}, {"member": "SiH2(NHtBu)2", "note": "0.6 per nm²; hydrogen-bonded; its class is unchecked against measurements", "r²SCAN+rVV10": -1.28, "rev-vdW-DF2": -1.18, "vdW-DF2": -1.08}], "agreement": {"margin": 0.05, "all methods": {"on_each_member's_sign": {"agree": 4, "disagree": 0}, "on_each_pair's_order": {"agree": 6, "disagree": 0}}, "rev-vdW-DF2 against r²SCAN+rVV10": {"on_each_member's_sign": {"agree": 4, "disagree": 0}, "on_each_pair's_order": {"agree": 6, "disagree": 0}, "mean_difference": 0.0825, "mean_absolute_difference_as_percent_of_the_mean_size": 9.5, "mean_absolute_difference_in_changes_between_members_as_percent_of_their_mean_size": 11.8}, "vdW-DF2 against r²SCAN+rVV10": {"on_each_member's_sign": {"agree": 4, "disagree": 0}, "on_each_pair's_order": {"agree": 6, "disagree": 0}, "mean_difference": 0.122, "mean_absolute_difference_as_percent_of_the_mean_size": 14.1, "mean_absolute_difference_in_changes_between_members_as_percent_of_their_mean_size": 26.7}}}]}